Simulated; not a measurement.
{"formula": "FrTa(AsO4)2", "space_group": "C2/m", "property": "orbital make-up of the electronic states", "method": {"name": "r²SCAN, with Löwdin's projections of the states", "program": "our DFT code", "known_error": "In our tests on 61 crystals, our DFT code and VASP agreed within 0.05 eV on a centre and 1 point on a share nine times in ten, but another choice of orbitals often changes a share by 10 to 60% of itself, and typically moves a centre by 0.1 eV, or by 0.3 for an early metal's d and 0.7 for a metal's p."}, "notes": ["Our DFT code projects the states on free atoms' orbitals, made orthogonal by Löwdin's method, and our own script averages over energy, so counts and shares are approximate.", "A shell's centre is the mean energy of the middle 80% of its filled states, over all its element's atoms, and its marks are the means around their 10% and 90% points. Its count includes its share of the bonds, so a formally empty shell has one too.", "What a shell has below the lowest energy that is counted, as in the 2s bands of N, O and F, is left out, so its count can be short.", "Energies are from the valence-band top, and states are counted down to −12 eV, or −17 for As 4s. A shell may have gaps between its marks, so its centre is a mean and needn't be a level. Weight in a distant band can pull a mark far out, and the centre too.", "The shares of the highest filled and the lowest empty state are means over any states that are degenerate with them. Those within 0.3 eV can differ, since a flatter band nearby can outweigh that state.", "The rest of the states lies in shells that aren't named, such as most elements' outer s, or in no orbital, as between the atoms. Most metals' empty p shells aren't projected on, so their neighbours' counts and shares take in part of that weight.", "These states are calculated without spin–orbit coupling, which would split Ta 5d.", "The remaining notes are on the crystal's structure and ground state.", "Nearly all the compounds of Fr from which the hull is built are copies of like elements' compounds, so a missing competing phase is likelier than usual.", "In a wide-gap oxide of Ti, V, Nb, Ta, Mo or W, the gap in r²SCAN is typically 0 to 15% below the measured edge of absorption, by our tests."], "values": {"filled_shells": {"Ta 5d": {"electrons_per_atom": 2.3, "centre_eV": -4.16, "lower_mark_eV": -7.6, "upper_mark_eV": -2.1}, "As 4s": {"electrons_per_atom": 0.5, "centre_eV": -8.49, "lower_mark_eV": -9.1, "upper_mark_eV": -5.4}, "As 4p": {"electrons_per_atom": 1.2, "centre_eV": -4.53, "lower_mark_eV": -6.3, "upper_mark_eV": -1.3}, "O 2p": {"electrons_per_atom": 5.0, "centre_eV": -2.28, "lower_mark_eV": -6.0, "upper_mark_eV": -0.2}}, "shares_within_0.3_eV_of_the_valence_band_top_percent": {"O 2p": 95, "As 4p": 2, "the rest": 4}, "shares_within_0.3_eV_of_the_conduction_band_bottom_percent": {"Ta 5d": 58, "O 2p": 16, "As 4s": 14, "As 4p": 2, "the rest": 10}, "shares_of_the_highest_filled_state_percent": {"O 2p": 96, "As 4p": 1, "the rest": 4}, "shares_of_the_lowest_empty_state_percent": {"Ta 5d": 58, "As 4s": 15, "O 2p": 15, "As 4p": 2, "the rest": 10}}, "structure": {"cell": {"a": 8.839, "b": 5.47, "c": 9.18, "beta": 94.47}, "sites": [["Fr", "2a", 0, 0, 0], ["Ta", "2c", 0, 0, 0.5], ["As", "4i", 0.3643, 0, 0.6882], ["O", "4i", 0.217, 0, 0.5569], ["O", "4i", 0.3188, 0, 0.8564], ["O", "8j", 0.0281, 0.2529, 0.3505]], "relaxed_in": "r²SCAN", "starting_structure": "a guess, made by putting other elements into another crystal's structure, with its cell estimated from like compounds, by learned potentials and a fit to DFT's volumes"}, "ground_state": {"method": "r²SCAN", "program": "our DFT code", "energy_above_hull_meV_per_atom": 0, "magnetic_order": "none"}, "run_times": {"this_property": ["Our DFT code, r²SCAN single point with density of states (12 atoms, 108 k-points, 864-point k-mesh for the density of states): 33 s on 16 vCPUs (Intel Xeon)."]}}